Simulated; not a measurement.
{"reaction": "BCl2OH + H2O → BCl(OH)2 + HCl", "what": "Protolysis in the gas: the OH of H2O takes the place of Cl on B, and that leaves with its H.", "about": "One reaction of two uncharged molecules in the gas. The first is a precursor for atomic layer or chemical vapour deposition, a fragment of one or the product of its earlier exchanges, and the other a co-reactant, etchant, by-product or radical that it may meet. Such reactions run where doses overlap, and are only analogues of those on a surface. The reaction was listed by rule, so the same pair may react faster in another way, and its molecules may never have been made. Each is taken as a monomer, though some, such as BH3 and many of Al's, dimerise. Formulas show which atoms are joined, and no multiple bonds.", "method": {"program": "PySCF 2.15.1, in Gaussian basis sets with density fitting. Elements beyond Kr have scalar-relativistic core potentials, and lighter ones no relativity.", "search": "The learned potential OrbMol-v2 searched each molecule's shapes, conformers and spins. It sought the path from random guesses with the bonds half made, and by drawing the free molecules together, and followed each saddle down on both sides. Isomers of one complex are taken to interconvert freely.", "structures": "The lowest few forms of each molecule and the lowest path's saddles were relaxed in ωB97X-D3(BJ), in def2-TZVP with def2-SVP on C and H. So were that path's intermediates, and the reactants' complex and the deepest one where the potential binds them by over 34 kJ/mol, in one whole spin. That functional also gave the harmonic vibrations (by finite differences), the dipoles, the Mayer bond orders and the Hirshfeld charges, whose free atoms are spherical, spin-restricted Hartree–Fock ones.", "energies": "Single points on those structures in def2-TZVPD, with no counterpoise correction. ωB97M-V is the main method, and each molecule has the spin that is lowest in it. Open shells are unrestricted, and so is a singlet saddle, pair's complex or molecule with a partly filled d shell, where ωB97X-D3(BJ) finds that lower. Those states were tested for stability only in that functional, from which the others start. The d⁰ molecules of Cr, Ru and Os were tested too, unless a doubt says otherwise, but are taken as open shells only where all four functionals prefer that by 8 kJ/mol or more, since exact exchange favours it. Other singlet molecules are restricted and untested. r²SCAN has no exact exchange, and usually puts barriers too low. Spin–orbit coupling is left out, but for the levels of free O, OH and halogen atoms, which are from separate first-order PBE0 runs in our DFT code.", "CCSD(T)": "On restricted Hartree–Fock orbitals with a frozen core, in def2-TZVPP, plus MP2's change on going to def2-QZVPP. It isn't extrapolated to a complete basis. Transition metals' outer s and p shells, and the d shells of Ga to Br and In to I, are correlated in these valence bases with no counterpoise correction, which overbinds their saddles and complexes (by up to 26 kJ/mol, or 39%, in a few tests in MP2).", "thermal_terms": "Ideal gases at 1 bar, of rigid rotors with unscaled harmonic vibrations, each in one conformer. The entropy of modes under about 100 cm⁻¹ is damped by Grimme's formula. All the methods share these terms.", "rates": "Transition-state theory from the free reactants over each saddle, with Eckart's tunnelling. That is in series with their meeting, as hard spheres 5 Å across, and with the products' parting, by detailed balance with such a meeting (or for a single product, with its falling apart at kT/h). They're forward rates, in the limit of high pressure, with any complex in a steady state. An error of 10 kJ/mol changes one eightfold at 300 °C. The shared entropies' error can be tenfold too, and isn't in the spread."}, "known_errors": ["Against measurements on small molecules, ωB97M-V missed three of our five marks. Its reaction enthalpies are off by 7 kJ/mol on average (8%) in 27 cases with no transition metal, which passed, and by 20 (24%) in 14 with one, which missed. Its 16 rates of abstraction are off threefold on average, which passed. Its 12 other rates are off twentyfold, and their changes between like cases by 106%, which missed. The worst are its only two of transition metals: Ti(NMe2)4 with NH3 is ten million times too slow, for no known reason, and Fe(CO)4 with H2, which changes spin, 20,000 times too fast. Its 20 activation energies are off by 7 kJ/mol (42%), which missed. In that order CCSD(T), which lacks that Ti case, is off by 6%, 16%, elevenfold, eightfold and 21%. Four more cases have no calculated rate. Nearly all the rates are of silanes and germanes, and none is of Mo, W, Ru, Rh or Ir, nor of an exchange between centres, a silylation, an addition to an oxo or a transfer of O.", "In 47 random cases with a rate, most of them small, a separate search from other random starts gave one over ten times higher in 1 (2%), by 300,000 times, and over ten times lower in 2.", "DFT refines only the potential's lowest saddle for a stage, unless that fails. "], "molecules": {"BCl2OH": {"spin": "singlet", "reacting_bonds": ["B–Cl 1.75 Å, order 1.28"], "charges_e": ["B +0.22"], "dipole_D": 1.81, "symmetry_number": 1}, "H2O": {"spin": "singlet", "reacting_bonds": ["H–O 0.96 Å, order 1.00"], "dipole_D": 2.05, "symmetry_number": 2}, "BCl(OH)2": {"spin": "singlet", "reacting_bonds": ["B–O 1.35 Å, order 1.48"], "charges_e": ["B +0.27"], "dipole_D": 1.09, "symmetry_number": 2}, "HCl": {"spin": "singlet", "reacting_bonds": ["H–Cl 1.28 Å, order 0.99"], "dipole_D": 1.26, "symmetry_number": 1}}, "reaction_enthalpy_at_298_K_kJ_mol": {"ωB97M-V": -51.4, "PW6B95-D3(BJ)": -50.8, "PBE0-D3(BJ)": -47.8, "r²SCAN-D4": -50.7, "CCSD(T)": -50.5, "range": "3.6 kJ/mol, 7% of their mean size", "signs": "agree"}, "of_which_zero_point_kJ_mol": -1.7, "reaction_entropy_at_298_K_J_mol_K": -15.6, "ωB97M-V_reaction_free_energy_at_1_bar_kJ_mol": {"100 °C": -45.6, "200 °C": -44.1, "300 °C": -42.6, "400 °C": -41.2}, "paths": [{"whole_spin": "singlet", "tries": 248, "path": "The lowest found. A lower one may exist.", "stages": [{"saddle_between": "the reactants' complex and the products' complex, by descents in DFT", "imaginary_mode_cm-1": "853i", "enthalpy_over_the_free_reactants_at_298_K_kJ_mol": {"ωB97M-V": 41.4, "PW6B95-D3(BJ)": 43.8, "PBE0-D3(BJ)": 34.3, "r²SCAN-D4": 28.6, "CCSD(T)": 50.4, "range": "21.8 kJ/mol, 55% of their mean size", "signs": "agree"}, "of_which_zero_point_kJ_mol": 0.1, "entropy_at_298_K_J_mol_K": -151.7, "parting": ["B–Cl 2.31 Å, order 0.56", "H–O 1.15 Å, order 0.52"], "forming": ["B–O 1.50 Å, order 0.95", "H–Cl 1.63 Å, order 0.46"], "charge_on_the_first_reactants_atoms_e": -0.21, "structure_Å": "O 0.00 0.00 0.00; H 0.75 0.60 0.13; B -0.51 -0.52 1.15; Cl -0.33 0.26 2.72; Cl 0.31 -2.66 1.44; O -1.80 -1.24 0.92; H -1.22 -2.22 1.12; H -2.03 -1.20 -0.03"}], "lowest_complexes_found": [{"what": "the reactants' complex", "enthalpy_over_the_free_reactants_at_298_K_kJ_mol": {"ωB97M-V": -31.4, "PW6B95-D3(BJ)": -29.7, "PBE0-D3(BJ)": -33.0, "r²SCAN-D4": -33.6, "range": "3.9 kJ/mol, 12% of their mean size", "signs": "agree"}, "entropy_at_298_K_J_mol_K": -116.1, "parting": ["B–Cl 1.78 Å, order 1.18", "H–O 0.97 Å, order 0.98"], "forming": ["B–O 3.40 Å, order 0.00", "H–Cl 2.76 Å, order 0.03"], "charge_on_the_first_reactants_atoms_e": -0.11}]}], "rates": {"°C": [100, 200, 300, 400], "log10_rate_constant_cm3_per_molecule_and_s": {"ωB97M-V": [-19.9, -18.6, -17.7, -17.0], "PW6B95-D3(BJ)": [-20.2, -18.8, -17.9, -17.2], "PBE0-D3(BJ)": [-18.9, -17.8, -17.0, -16.4], "r²SCAN-D4": [-18.1, -17.2, -16.5, -16.0], "CCSD(T)": [-21.2, -19.6, -18.5, -17.7], "range": [3.1, 2.4, 2.0, 1.7]}, "ωB97M-V_log10_chance_per_collision": [-10.7, -9.4, -8.5, -7.9], "ωB97M-V_limited_at_300_°C_by": "a saddle", "ωB97M-V_tunnelling_factor_at_the_highest_saddle": [1.6, 1.4, 1.2, 1.2]}, "run_times": ["search over shapes, conformers and spins, with the learned potential OrbMol-v2, 4 runs (2 to 6 atoms): 10 to 22 s each on 4 vCPUs (AMD EPYC, Intel Xeon).", "ωB97X-D3(BJ) relaxations and vibrations, and single points in four functionals, in PySCF, 4 runs (2 to 6 atoms): 8 to 119 s each on 4 vCPUs (AMD EPYC).", "search for a reaction's path, with the learned potential OrbMol-v2, 2 runs (8 atoms): 112 to 316 s each on 16 vCPUs (AMD EPYC, Intel Xeon).", "ωB97X-D3(BJ) saddle search and vibrations, and single points in four functionals, in PySCF (8 atoms): 827 s on 8 vCPUs (AMD EPYC).", "ωB97X-D3(BJ) relaxation of a complex, its vibrations, and single points in four functionals, in PySCF (8 atoms): 378 s on 8 vCPUs (AMD EPYC).", "CCSD(T) in a triple-zeta basis, and MP2 in that and a quadruple-zeta one, in PySCF (8 atoms): 268 s on 8 vCPUs (AMD EPYC).", "CCSD(T) in a triple-zeta basis, and MP2 in that and a quadruple-zeta one, in PySCF, 4 runs (2 to 6 atoms): 4 to 70 s each on 4 vCPUs (AMD EPYC)."]}